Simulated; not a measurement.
{"property": "wetting of a surface by a metal: the energies of its first pseudomorphic layers", "metal": "Zn", "substrate": "Nb(110)", "series": ["Whole layers on Nb(110), by the metal", "Whole layers of Zn, by the substrate"], "slab": "The slab was cut from the bulk crystal, and its lowest 2 atoms are held. Its cell has 8 atoms.", "method": "Plane-wave PAW DFT, with a dipole correction, a 17×15 k-mesh and 0.15 eV of Gaussian smearing, from which the energies are extrapolated to none. r²SCAN+rVV10 (cutoff 450 eV) chose the structures. PBEsol (420 eV), rev-vdW-DF2 (420 eV) and RPBE (420 eV) relaxed those again wherever they give a value, with no wider search. Each of these has its own lattice constant. In the DFT code each final energy had a search for lower electronic states with collinear spins, which doesn't try every magnetic order. There is no spin–orbit, zero-point or thermal term, and no vibrations were calculated. The free atom is in each method's lowest state, which needn't be the real atom's.", "search": "Each layer has one atom in the face's smallest cell. It was relaxed from each deep hollow of the best stack so far. Each method then relaxed the best again from a shifted start with no symmetry, while the other places may be saddles. The buried layer began as the first, with its atom and the substrate's top one swapped. The face's smallest cell allows nothing with a longer period, such as a slightly denser or looser layer, a dislocation, a ripple, or an alloy or antiferromagnetic order within a layer, any of which could lie lower. The clean face is unreconstructed too, which favours wetting where the real one reconstructs.", "definitions": "A layer's energy is the best stack's with it less the best without it, for each atom, over the unstrained bulk metal. If the first is negative, a whole layer is lower than large islands on this bare surface, so the metal wets it in equilibrium. If it's positive, this pseudomorphic layer alone doesn't wet.", "known_errors": "This method missed our own mark against measurements. In r²SCAN+rVV10 the first layer's sign gave the observed growth in 29 of 35 pairs, and wrongly said 'wets' in 1 and 'does not wet' in 5, while guessing that metals alone are wetted gets 29. Most of the latter misses are cobalt's. Real growth needn't be in equilibrium, and no nitride or carbide was among those pairs. On twelve of their own faces, metals' layers, which should be zero, were within 0.04 eV of it (about 1% of their cohesive energies). The smallest cell can hold a layer that isn't stable. Growing a stack layer by layer can miss a lower one. ", "layers'_energies_over_the_bulk_metal_eV": {"layer 1": {"r²SCAN+rVV10": -0.48, "PBEsol": -0.47, "rev-vdW-DF2": -0.52, "RPBE": -0.51}, "layer 2": {"r²SCAN+rVV10": 0.06, "PBEsol": 0.04, "rev-vdW-DF2": 0.0, "RPBE": -0.01}, "layer 3": {"r²SCAN+rVV10": 0.07, "PBEsol": 0.05, "rev-vdW-DF2": 0.03, "RPBE": 0.02}}, "agreement_on_the_sign": {"layer 1": "all 4 methods agree", "layer 2": "too close to tell, as a value is within 0.04 eV of zero", "layer 3": "too close to tell, as a value is within 0.04 eV of zero"}, "first_layer's_change_of_the_surface_energy_J_per_m2": {"r²SCAN+rVV10": -1.01, "PBEsol": -1.01, "rev-vdW-DF2": -1.09, "RPBE": -1.04}, "first_layer's_binding_against_free_atoms_eV": {"r²SCAN+rVV10": 2.17, "PBEsol": 2.06, "rev-vdW-DF2": 1.62, "RPBE": 1.25}, "first_layer_buried_under_the_substrate's_top_layer_over_lying_on_it_eV": {"r²SCAN+rVV10": 0.88, "PBEsol": 0.88, "rev-vdW-DF2": 0.91, "RPBE": 0.92}, "free_atom's_unpaired_electrons": {"r²SCAN+rVV10": 0.0, "PBEsol": 0.0, "rev-vdW-DF2": 0.0, "RPBE": 0.0}, "bulk_metal_cohesive_energy_eV": {"r²SCAN+rVV10": 1.69, "PBEsol": 1.58, "rev-vdW-DF2": 1.1, "RPBE": 0.74}, "in_r²SCAN+rVV10": {"surface_cell_ang": [[2.852, 0.0], [1.902, 2.689]], "bulk_metal": "hcp, with a = 2.594 Å and c = 4.880 Å", "principal_strains_of_the_layers_percent": {"against its own hcp (0001)": [27.0, 3.7], "against bcc (110) at the same volume per atom": [7.9, 7.9]}, "clean_slab": {"work_function_eV": 4.68}, "with 1 layer": {"neighbours_beneath_from_the_first_layer_up": ["2 Nb at 2.71 Å and 2 Nb at 3.17 Å, and straight above Nb at a depth of 4.41 Å"], "bader_charges_from_the_first_layer_up_e": [-0.23], "Hirshfeld_moments_from_the_first_layer_up_muB": [0.0], "work_function_eV": 4.49, "atoms_ang": ["Nb 0.000 0.000 2.000", "Nb 0.951 1.345 4.329", "Nb -0.001 -0.001 6.650", "Nb 0.948 1.340 8.983", "Nb -0.006 -0.011 11.302", "Nb 0.942 1.328 13.640", "Nb -0.010 -0.021 15.973", "Nb 0.940 1.322 18.231", "Zn 1.892 2.667 20.388"]}, "with 2 layers": {"neighbours_beneath_from_the_first_layer_up": ["2 Nb at 2.74 Å and 1 Nb at 3.18 Å, and straight above Nb at a depth of 4.47 Å", "1 Zn at 2.63 Å and 2 Zn at 2.69 Å"], "bader_charges_from_the_first_layer_up_e": [-0.23, -0.01], "Hirshfeld_moments_from_the_first_layer_up_muB": [0.0, 0.0], "work_function_eV": 4.64, "atoms_ang": ["Nb 0.000 0.000 2.000", "Nb 0.951 1.345 4.329", "Nb -0.001 -0.003 6.650", "Nb 0.947 1.338 8.983", "Nb -0.009 -0.012 11.302", "Nb 0.938 1.328 13.644", "Nb -0.016 -0.018 15.962", "Nb 0.938 1.326 18.235", "Zn 1.864 2.688 20.427", "Zn 3.346 3.656 22.447"]}, "with 3 layers": {"neighbours_beneath_from_the_first_layer_up": ["2 Nb at 2.75 Å and 1 Nb at 3.15 Å, and straight above Nb at a depth of 4.49 Å", "1 Zn at 2.62 Å and 2 Zn at 2.66 Å", "1 Zn at 2.61 Å and 2 Zn at 2.70 Å, and straight above Zn at a depth of 4.02 Å"], "top_layer's_other_places_over_this_one_eV": {"1 Zn at 2.61 Å and 2 Zn at 2.73 Å": 0.01}, "bader_charges_from_the_first_layer_up_e": [-0.23, -0.02, 0.0], "Hirshfeld_moments_from_the_first_layer_up_muB": [0.0, 0.0, 0.0], "work_function_eV": 4.6, "atoms_ang": ["Nb 0.000 0.000 2.000", "Nb 0.951 1.345 4.329", "Nb 0.000 -0.003 6.650", "Nb 0.950 1.338 8.981", "Nb -0.002 -0.010 11.300", "Nb 0.948 1.332 13.644", "Nb -0.004 -0.014 15.956", "Nb 0.948 1.329 18.238", "Zn 1.831 2.722 20.442", "Zn 3.291 3.709 22.434", "Zn 6.537 5.446 24.459"]}, "with the buried layer": {"top_atoms_ang": ["Nb 0.950 1.347 13.623", "Nb 0.014 -0.008 15.905", "Zn 0.997 1.314 18.115", "Nb 2.359 2.368 20.329"]}}, "run_times": ["r²SCAN+rVV10 relaxation of a bulk metal in the DFT code, 2 runs (1 to 2 atoms): 10 s each on 8 vCPUs (AMD EPYC).", "r²SCAN+rVV10 relaxation of a clean slab (8 atoms): 112 s on 16 vCPUs (AMD EPYC).", "r²SCAN+rVV10 relaxation of whole layers, with the search for lower states, in the DFT code, 11 runs (9 to 11 atoms): 257 to 1,318 s each on 8 vCPUs (AMD EPYC, Intel Xeon).", "r²SCAN+rVV10 relaxation of whole layers from a shifted start, with no symmetry, in the DFT code, 4 runs (9 to 11 atoms): 98 to 406 s each on 8 vCPUs (AMD EPYC).", "PBEsol relaxation of a bulk metal in the DFT code, 2 runs (1 to 2 atoms): 8 s each on 8 vCPUs (AMD EPYC).", "PBEsol relaxation of a clean slab (8 atoms): 14 s on 16 vCPUs (AMD EPYC).", "PBEsol relaxation of whole layers, with the search for lower states, in the DFT code, 4 runs (9 to 11 atoms): 131 to 192 s each on 8 vCPUs (AMD EPYC, Intel Xeon).", "PBEsol relaxation of whole layers from a shifted start, with no symmetry, in the DFT code, 4 runs (9 to 11 atoms): 51 to 61 s each on 8 vCPUs (AMD EPYC).", "rev-vdW-DF2 relaxation of a bulk metal in the DFT code, 2 runs (1 to 2 atoms): 9 to 12 s each on 8 vCPUs (AMD EPYC).", "rev-vdW-DF2 relaxation of a clean slab (8 atoms): 19 s on 16 vCPUs (AMD EPYC).", "rev-vdW-DF2 relaxation of whole layers, with the search for lower states, in the DFT code, 4 runs (9 to 11 atoms): 165 to 297 s each on 8 vCPUs (AMD EPYC).", "rev-vdW-DF2 relaxation of whole layers from a shifted start, with no symmetry, in the DFT code, 4 runs (9 to 11 atoms): 62 to 102 s each on 8 vCPUs (AMD EPYC).", "RPBE relaxation of a bulk metal in the DFT code, 2 runs (1 to 2 atoms): 8 s each on 8 vCPUs (AMD EPYC).", "RPBE relaxation of a clean slab (8 atoms): 16 s on 16 vCPUs (AMD EPYC).", "RPBE relaxation of whole layers, with the search for lower states, in the DFT code, 4 runs (9 to 11 atoms): 109 to 370 s each on 8 vCPUs (AMD EPYC).", "RPBE relaxation of whole layers from a shifted start, with no symmetry, in the DFT code, 4 runs (9 to 11 atoms): 65 to 284 s each on 8 vCPUs (AMD EPYC).", "r²SCAN+rVV10 single point of a clean slab, with the search for lower states, in the DFT code (8 atoms): 85 s on 16 vCPUs (AMD EPYC).", "r²SCAN+rVV10 states of a free atom in the DFT code (1 atoms): 23 s on 8 vCPUs (AMD EPYC).", "PBEsol single point of a clean slab, with the search for lower states, in the DFT code (8 atoms): 44 s on 16 vCPUs (AMD EPYC).", "PBEsol states of a free atom in the DFT code (1 atoms): 11 s on 8 vCPUs (AMD EPYC).", "rev-vdW-DF2 single point of a clean slab, with the search for lower states, in the DFT code (8 atoms): 45 s on 16 vCPUs (AMD EPYC).", "rev-vdW-DF2 states of a free atom in the DFT code (1 atoms): 14 s on 8 vCPUs (AMD EPYC).", "RPBE single point of a clean slab, with the search for lower states, in the DFT code (8 atoms): 42 s on 16 vCPUs (AMD EPYC).", "RPBE states of a free atom in the DFT code (1 atoms): 7 s on 8 vCPUs (AMD EPYC)."]}